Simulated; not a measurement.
{"material": "R-3c LaAlO₃(10-14) on Fm-3m CsH(110)", "family": "junctions of semiconductors and insulators", "design": {"substrate": "CsH", "film": "LaAlO3", "fit": 1}, "method": "One abrupt interface between two stoichiometric slabs in vacuum, at 0 K, with the film strained to the substrate. Indices are on the axes of each space group's standard setting. Each crystal was relaxed beforehand in r²SCAN+rVV10 in VASP. The learned potential PET-MAD ranked its faces and endings, and with D3 chose the arrangement, and but for magnetic metals and some other magnets set the film's thinning and inner displacements and each slab's far face, which DFT holds as they are. r²SCAN+rVV10 in our DFT code (PAW, 480 eV, dipole correction) relaxed up to 6 Å on each side of the interface, and the same atoms of each slab alone, for up to three pairs of endings. The values are those of the pair with the highest work of separation less the cost of its two cuts, which is the potential's less what the bare slabs gain in DFT. Band edges are those of the unstrained bulk crystals in HSE06, plus any spin–orbit shift from r²SCAN in VASP, lined up by the atoms' potentials in each slab's middle, and followed to the interface along any field there.", "check_against_measurements": {"summary": "The valence offsets were compared with published measurements on 103 pairs, whatever face was measured, and the conduction offsets on 40, many of them derived from measured gaps. They were 0.91 and 0.93 eV off (root mean square). Half of the valence offsets were within 0.38 eV, but 19 missed by over 1 eV, and the worst by 3.9 eV. Sorted afterwards, those with a face that is said to be made neutral by a partly filled plane, or with a warning of a field, did no better than predicting no change, and those with a gap of over 6 eV were about 1.2 eV off. The work and the dipole are unchecked. About a fifth of the library was added after this comparison: most of its magnets, ordered alloys and semimetals, every crystal of over 24 atoms, and those with Pr, Nd or a noble gas.", "properties": {"valence offset": {"bar": "missed, with a mean error in a change of 0.92 eV, against a bar of 0.35 and 1.76 for predicting no change", "least_change_taken_as_resolved": "0.95 eV"}, "conduction offset": {"bar": "missed, with a mean error in a change of 0.70 eV, against a bar of 0.35 and 1.42 for predicting no change", "least_change_taken_as_resolved": "0.95 eV"}}}, "known_limit": "Our DFT code often warns that a k-mesh, which is shifted off Γ, lacks the crystal's symmetry. For 107 bulk crystals with that warning, the HSE06 gaps were within 0.1 eV of VASP's. Its effect on the slabs is untested.", "warnings": ["Nothing tests how far the two crystals would react in time, or whether this interface could be grown. Other faces, endings or oxygen contents can give very different values."], "caution": "Some of these results are doubtful; see the notes after them.", "substrate": {"formula": "CsH", "space_group": "Fm-3m", "lattice_lengths_A": [6.315, 6.315, 6.315], "face": "(110)", "cells_in_the_ending": 1, "outer_planes_before_relaxing": "CsH, CsH at 2.2 Å", "on_the_relaxed_bare_face": "each element's outermost atom lies at a depth of 0.0 Å for Cs and 0.2 Å for H", "hse06_gap_eV": 3.22, "r2scan_rvv10_gap_without_spin_orbit_coupling_eV": 2.56, "spin_orbit_coupling_included": true, "bare_ionisation_energy_eV": 3.54, "bare_electron_affinity_eV": 0.32}, "film": {"formula": "LaAlO3", "space_group": "R-3c", "lattice_lengths_A": [5.35, 5.35, 13.066], "face": "(10-14)", "cells_in_the_ending": 1, "outer_planes_before_relaxing": "O₂, La₂Al₂O₂ at 1.4 Å, O₄ at 2.7 Å (the cut goes through a plane of O₄, and leaves it partly filled, with O₂)", "on_the_relaxed_bare_face": "each element's outermost atom lies at a depth of 0.0 Å for O, 0.9 Å for La and 1.1 Å for Al", "note": "The lattice lengths are the unstrained crystal's, and the bare levels the strained film's.", "hse06_gap_eV": 5.24, "r2scan_rvv10_gap_without_spin_orbit_coupling_eV": 4.34, "spin_orbit_coupling_included": true, "bare_ionisation_energy_eV": 7.56, "bare_electron_affinity_eV": 2.31}, "fit": "2 cells of LaAlO₃(10-14) on 3 of CsH(110), with [20-2-1] along [1-1-2], in 84.6 Å² and 194 atoms; the film is strained by +2.3% and +2.2% in the plane and −0.9% along its normal", "values": {"valence_offset_eV": -1.03, "conduction_offset_eV": 0.99, "work_of_separation_J_per_m2": 0.96, "shortest_distance_across_A": 1.76, "interface_dipole_eV": 2.98, "alignment": "straddling (type I), with the lower conduction edge in CsH and the higher valence edge in CsH"}, "standard_errors": {"work_of_separation_J_per_m2": 0.07, "valence_offset_eV": 0.1, "conduction_offset_eV": 0.1, "interface_dipole_eV": 0.16, "shortest_distance_across_A": 0.02}, "definitions": {"valence_offset_eV": "The film's valence edge less the substrate's.", "conduction_offset_eV": "The film's conduction edge less the substrate's.", "work_of_separation_J_per_m2": "The energy to part the interface into two relaxed slabs, with the film still strained.", "shortest_distance_across_A": "The shortest distance between an atom of the substrate and one of the film.", "interface_dipole_eV": "How far joining raises the film's levels against the substrate's, from where a common vacuum level puts them.", "standard_errors": "Rough allowances for tied endings, a field in a slab, charge in r²SCAN's bands or a semimetal's gap on the k-mesh. They aren't statistical, and leave out the method's own error."}, "search": ["the learned potential PET-MAD, with D3's dispersion, relaxed 32 placings of 3 pairs of endings, and has a work of separation of 1.07 J/m² for this one", "CsH ends, before relaxing and in one cell of its face, in CsH, CsH at 2.2 Å", "LaAlO₃ ends, before relaxing and in one cell of its face, in O₂, La₂Al₂O₂ at 1.4 Å, O₄ at 2.7 Å (the cut goes through a plane of O₄, and leaves it partly filled, with O₂)"], "other_endings": ["in the same DFT with LaAlO₃ ending in O₂, La₂Al₂O₂ at 1.3 Å, O₄ at 2.6 Å (the cut goes through a plane of O₄, and leaves it partly filled, with O₂), which ranks 0.01 J/m² behind: valence offset −1.23 eV, conduction offset +0.80 eV, dipole +2.65 eV and work of separation 0.81 J/m², with a bare ionisation energy of 7.42 eV for LaAlO₃ and Al–H nearest across (its joined cell's furthest atom, of H, moved 1.09 Å)", "in the same DFT with LaAlO₃ ending in another arrangement of the same planes, which ranks 0.04 J/m² behind: valence offset −1.58 eV, conduction offset +0.45 eV, dipole +2.22 eV and work of separation 0.96 J/m², with a bare ionisation energy of 7.34 eV for LaAlO₃ and Al–H nearest across (its joined cell's furthest atom, of H, moved 4.32 Å; less sure, for a rearranged joined cell and the start of a reaction or of mixing)", "another pair of endings ties with the first, in this ranking or in the potential's alone, so its values could have come first"], "bonding": "shortest distance across 1.76 Å (Al–H, the film's atom first); contacts within 1.17 times their covalent radii and 0.7 Å of both atoms' shortest: Al–H 2.4 per nm² at 1.76–1.77 Å, O–Cs 11.8 per nm² at 2.96–3.49 Å, Al–Cs 1.2 per nm² at 3.28 Å, La–Cs 2.4 per nm² at 3.35–3.56 Å", "structure": {"cell_A": [[4.465, 6.315, 0.0], [-8.93, 6.315, 0.0], [0.0, 0.0, 50.4]], "symbols": "Cs H Cs H Cs H Cs H Cs H Cs H Cs H Cs H Cs H Cs H Cs H Cs H Cs H Cs H Cs H Cs H Cs H Cs H Cs H Cs H Cs H Cs H Cs H Cs H Cs H Cs H Cs H O O La La Al Al O O O O O O La La Al Al O O O O O O La La Al Al O O O O O O La La Al Al O O O O O O La La Al Al O O O O O O La La Al Al O O O O O O La La Al Al O O O O O O La La Al Al O O O O O O La La Al Al O O O O O O La La Al Al O O O O O O La La Al Al O O O O O O La La Al Al O O O O O O La La Al Al O O O O O O La La Al Al O O O O", "substrate_atoms": 54, "positions_from_the_learned_potential_A": [[-4.47, 6.31, 6.79], [-4.47, 9.47, 6.98], [-2.22, 9.48, 9.02], [-2.24, 6.32, 8.88], [-4.47, 6.31, 11.26], [-4.47, 9.47, 11.26], [-2.23, 9.47, 13.49], [-2.23, 6.31, 13.49], [-4.47, 6.31, 15.72], [-4.47, 9.47, 15.72], [-2.23, 9.47, 17.95], [-2.23, 6.31, 17.95], [-4.38, 6.28, 20.03], [-4.33, 9.52, 20.81], [-1.77, 10.04, 23.31], [-2.14, 5.85, 22.07], [-4.2, 7.1, 23.77], [-4.04, 9.53, 25.37], [4.46, 6.31, 6.79], [-0.0, 3.15, 6.98], [-6.69, 9.48, 9.02], [-6.7, 6.32, 8.88], [-0.0, 0.0, 11.26], [-0.0, 3.16, 11.26], [2.23, 3.16, 13.49], [-6.7, 6.31, 13.49], [-0.0, 0.0, 15.72], [0.0, 3.16, 15.72], [2.23, 3.16, 17.95], [-6.7, 6.31, 17.95], [-4.45, 12.59, 19.91], [0.02, 3.11, 20.41], [2.15, 3.2, 22.63], [-6.64, 6.57, 21.93], [4.4, 6.25, 23.59], [-0.01, 2.08, 25.35], [-0.0, 6.31, 6.79], [-0.0, 9.47, 6.98], [-2.22, 3.16, 9.02], [2.23, 6.32, 8.88], [-0.0, 6.31, 11.26], [-0.0, 9.47, 11.26], [-2.23, 3.16, 13.49], [2.23, 6.31, 13.49], [-0.0, 6.31, 15.72], [-4.47, 3.16, 15.72], [-2.23, 3.16, 17.95], [2.23, 6.31, 17.95], [-0.1, 6.4, 19.99], [-0.04, 9.49, 20.47], [-2.25, 3.01, 22.72], [2.05, 6.25, 21.95], [-0.01, 5.96, 24.0], [-4.55, 4.93, 25.49], [-0.11, 6.68, 43.61], [-4.01, 4.7, 43.61], [0.22, 8.87, 42.68], [-2.05, 5.74, 42.68], [-3.34, 9.0, 42.54], [-5.2, 5.58, 42.54], [2.36, 7.35, 42.63], [-4.19, 7.25, 42.62], [-4.44, 4.94, 41.06], [0.27, 6.35, 41.06], [-1.91, 8.09, 41.54], [-2.08, 3.47, 41.54], [-4.28, 7.28, 39.96], [-2.05, 10.45, 39.96], [-3.18, 4.14, 39.97], [-0.91, 7.27, 39.97], [-2.15, 5.79, 39.99], [0.3, 8.79, 39.98], [0.07, 6.44, 38.57], [-4.28, 4.79, 38.57], [-1.94, 3.4, 38.71], [-2.03, 8.19, 38.71], [0.19, 8.86, 37.32], [-2.05, 5.71, 37.32], [-3.16, 8.86, 37.32], [-5.39, 5.71, 37.32], [2.29, 7.38, 37.33], [-4.15, 7.19, 37.32], [-4.27, 4.77, 36.08], [0.06, 6.45, 36.08], [-2.04, 8.23, 35.92], [-1.91, 3.39, 35.92], [-4.27, 7.29, 34.68], [-2.04, 10.45, 34.68], [-3.16, 4.13, 34.68], [-0.93, 7.29, 34.68], [-2.18, 5.81, 34.68], [0.32, 8.77, 34.67], [0.2, 6.36, 33.44], [-4.4, 4.88, 33.44], [-2.04, 3.5, 33.27], [-1.91, 8.13, 33.27], [0.2, 8.88, 32.03], [-2.04, 5.72, 32.03], [-3.15, 8.88, 32.03], [-5.39, 5.72, 32.03], [2.29, 7.39, 32.04], [-4.14, 7.2, 32.03], [-4.33, 4.82, 30.73], [0.15, 6.41, 30.68], [-1.95, 8.17, 30.73], [-1.97, 3.43, 30.72], [-4.28, 7.33, 29.36], [-2.01, 10.45, 29.39], [-3.14, 4.12, 29.42], [-0.94, 7.31, 29.38], [-2.14, 5.79, 29.4], [0.31, 8.79, 29.38], [0.06, 6.51, 27.88], [-4.24, 4.81, 28.01], [-1.92, 3.35, 28.18], [-2.08, 8.2, 28.19], [0.2, 8.94, 26.79], [-2.16, 5.69, 26.85], [1.5, 5.63, 26.87], [-1.03, 2.66, 26.63], [2.21, 7.38, 26.67], [-4.16, 7.21, 26.76], [-1.71, 7.95, 25.59], [-2.22, 3.66, 25.61], [-4.57, 9.83, 43.61], [0.46, 1.54, 43.61], [-4.24, 12.03, 42.68], [-6.51, 8.9, 42.68], [1.12, 5.84, 42.54], [-0.74, 2.42, 42.54], [-2.11, 10.51, 42.63], [0.28, 4.09, 42.62], [0.03, 1.78, 41.06], [-4.2, 9.51, 41.06], [2.56, 4.93, 41.54], [-6.54, 6.62, 41.54], [0.19, 4.12, 39.96], [2.42, 7.29, 39.96], [-7.64, 7.3, 39.97], [-5.37, 10.43, 39.97], [-6.62, 8.95, 39.99], [-4.16, 11.95, 39.98], [-4.4, 9.6, 38.57], [0.18, 1.63, 38.57], [-6.41, 6.55, 38.71], [2.44, 5.03, 38.71], [-4.28, 12.02, 37.32], [-6.51, 8.86, 37.32], [1.3, 5.71, 37.32], [-0.93, 2.55, 37.32], [-2.18, 10.54, 37.33], [0.32, 4.03, 37.32], [0.19, 1.62, 36.08], [-4.41, 9.61, 36.08], [2.42, 5.07, 35.92], [-6.38, 6.54, 35.92], [0.19, 4.13, 34.68], [2.42, 7.29, 34.68], [-7.62, 7.29, 34.68], [-5.39, 10.45, 34.68], [-6.64, 8.97, 34.68], [-4.14, 11.93, 34.67], [-4.27, 9.52, 33.44], [0.06, 1.72, 33.44], [-6.5, 6.65, 33.27], [2.56, 4.97, 33.27], [-4.27, 12.03, 32.03], [-6.5, 8.88, 32.03], [1.31, 5.72, 32.03], [-0.92, 2.56, 32.03], [-2.17, 10.55, 32.04], [0.33, 4.04, 32.03], [0.12, 1.68, 30.69], [-4.34, 9.55, 30.7], [2.52, 5.0, 30.76], [-6.43, 6.62, 30.72], [0.17, 4.14, 29.38], [2.45, 7.35, 29.39], [-7.6, 7.29, 29.38], [-5.41, 10.45, 29.42], [-6.66, 8.97, 29.36], [-4.11, 11.92, 29.4], [-4.45, 9.63, 27.95], [0.19, 1.61, 27.91], [-6.37, 6.55, 28.17], [2.47, 5.13, 28.25], [-4.23, 11.91, 26.87], [-6.59, 8.84, 26.7], [-3.03, 8.8, 26.7], [-5.51, 5.78, 26.7], [-2.15, 10.51, 26.86], [0.3, 4.15, 26.82], [2.6, 4.85, 25.62], [-6.7, 6.69, 25.59]], "relaxed_positions_A": [[-4.47, 6.31, 6.79], [-4.47, 9.47, 6.98], [-2.22, 9.48, 9.02], [-2.24, 6.32, 8.88], [-4.47, 6.31, 11.26], [-4.47, 9.47, 11.26], [-2.23, 9.47, 13.49], [-2.23, 6.31, 13.49], [-4.47, 6.31, 15.72], [-4.47, 9.47, 15.72], [-2.23, 9.47, 17.95], [-2.23, 6.31, 17.95], [-4.41, 6.27, 20.06], [-4.46, 9.51, 20.59], [-1.81, 10.13, 23.46], [-2.16, 5.86, 22.05], [-4.2, 7.12, 23.77], [-4.01, 9.51, 25.35], [4.46, 6.31, 6.79], [-0.0, 3.15, 6.98], [-6.69, 9.48, 9.02], [-6.7, 6.32, 8.88], [0.0, 0.0, 11.26], [0.0, 3.16, 11.26], [2.23, 3.16, 13.49], [-6.7, 6.31, 13.49], [0.0, 0.0, 15.72], [0.0, 3.16, 15.72], [2.23, 3.16, 17.95], [-6.7, 6.31, 17.95], [-4.45, 12.58, 19.94], [-0.01, 3.09, 20.36], [2.12, 3.16, 22.58], [-6.67, 6.54, 21.95], [4.3, 6.27, 23.62], [0.02, 2.12, 25.31], [-0.0, 6.31, 6.79], [-0.0, 9.47, 6.98], [-2.22, 3.16, 9.02], [2.23, 6.32, 8.88], [0.0, 6.31, 11.26], [0.0, 9.47, 11.26], [-2.23, 3.16, 13.49], [2.23, 6.31, 13.49], [0.0, 6.31, 15.72], [-4.47, 3.16, 15.72], [-2.23, 3.16, 17.95], [2.23, 6.31, 17.95], [-0.1, 6.36, 19.99], [-0.02, 9.47, 20.31], [-2.33, 3.01, 22.72], [2.04, 6.25, 21.94], [-0.02, 5.91, 23.99], [-4.55, 4.94, 25.47], [-0.09, 6.68, 43.63], [-3.98, 4.7, 43.63], [0.25, 8.87, 42.7], [-2.03, 5.75, 42.69], [-3.32, 9.0, 42.56], [-5.18, 5.58, 42.56], [2.38, 7.36, 42.65], [-4.17, 7.25, 42.64], [-4.42, 4.94, 41.08], [0.29, 6.35, 41.08], [-1.89, 8.09, 41.56], [-2.06, 3.47, 41.56], [-4.25, 7.29, 39.98], [-2.03, 10.45, 39.98], [-3.16, 4.15, 39.99], [-0.89, 7.28, 39.99], [-2.13, 5.79, 40.01], [0.33, 8.79, 40.0], [0.09, 6.45, 38.59], [-4.26, 4.79, 38.59], [-1.92, 3.4, 38.72], [-2.01, 8.19, 38.72], [0.21, 8.87, 37.34], [-2.03, 5.71, 37.34], [-3.14, 8.87, 37.34], [-5.37, 5.71, 37.34], [2.31, 7.39, 37.34], [-4.12, 7.19, 37.34], [-4.25, 4.78, 36.1], [0.08, 6.46, 36.1], [-2.02, 8.23, 35.94], [-1.89, 3.39, 35.93], [-4.25, 7.3, 34.7], [-2.02, 10.45, 34.7], [-3.14, 4.14, 34.7], [-0.9, 7.29, 34.7], [-2.15, 5.81, 34.7], [0.34, 8.78, 34.69], [0.22, 6.36, 33.46], [-4.38, 4.88, 33.45], [-2.02, 3.5, 33.29], [-1.88, 8.13, 33.29], [0.22, 8.88, 32.05], [-2.02, 5.72, 32.05], [-3.13, 8.88, 32.05], [-5.36, 5.72, 32.05], [2.32, 7.4, 32.05], [-4.12, 7.2, 32.05], [-4.3, 4.83, 30.74], [0.16, 6.41, 30.69], [-1.93, 8.18, 30.74], [-1.95, 3.45, 30.73], [-4.27, 7.33, 29.37], [-1.99, 10.45, 29.41], [-3.12, 4.12, 29.42], [-0.92, 7.32, 29.39], [-2.13, 5.8, 29.39], [0.33, 8.79, 29.4], [0.09, 6.52, 27.9], [-4.23, 4.82, 28.02], [-1.91, 3.35, 28.18], [-2.06, 8.21, 28.19], [0.23, 8.94, 26.8], [-2.13, 5.7, 26.85], [1.52, 5.64, 26.87], [-1.02, 2.67, 26.64], [2.23, 7.38, 26.65], [-4.14, 7.21, 26.77], [-1.68, 7.95, 25.58], [-2.21, 3.66, 25.61], [-4.55, 9.84, 43.63], [0.48, 1.54, 43.63], [-4.22, 12.03, 42.7], [-6.49, 8.9, 42.69], [1.14, 5.85, 42.56], [-0.72, 2.42, 42.56], [-2.09, 10.52, 42.65], [0.3, 4.09, 42.64], [0.05, 1.78, 41.08], [-4.18, 9.51, 41.08], [2.58, 4.93, 41.56], [-6.52, 6.63, 41.56], [0.21, 4.13, 39.98], [2.44, 7.29, 39.98], [-7.62, 7.3, 39.99], [-5.35, 10.43, 39.99], [-6.59, 8.95, 40.01], [-4.14, 11.95, 40.0], [-4.38, 9.6, 38.59], [0.2, 1.64, 38.59], [-6.38, 6.56, 38.72], [2.46, 5.03, 38.72], [-4.26, 12.03, 37.34], [-6.49, 8.87, 37.34], [1.32, 5.71, 37.34], [-0.91, 2.55, 37.34], [-2.16, 10.54, 37.34], [0.34, 4.04, 37.34], [0.21, 1.62, 36.1], [-4.39, 9.61, 36.1], [2.45, 5.07, 35.94], [-6.35, 6.55, 35.93], [0.21, 4.14, 34.7], [2.44, 7.3, 34.7], [-7.6, 7.29, 34.7], [-5.37, 10.45, 34.7], [-6.62, 8.97, 34.7], [-4.12, 11.93, 34.69], [-4.25, 9.52, 33.46], [0.08, 1.73, 33.45], [-6.48, 6.66, 33.29], [2.58, 4.97, 33.29], [-4.25, 12.04, 32.05], [-6.48, 8.88, 32.05], [1.33, 5.72, 32.05], [-0.9, 2.56, 32.05], [-2.15, 10.55, 32.05], [0.35, 4.05, 32.05], [0.14, 1.67, 30.7], [-4.32, 9.55, 30.71], [2.55, 5.02, 30.76], [-6.4, 6.63, 30.73], [0.19, 4.15, 29.39], [2.47, 7.35, 29.4], [-7.57, 7.29, 29.39], [-5.39, 10.45, 29.42], [-6.66, 8.99, 29.37], [-4.08, 11.92, 29.4], [-4.43, 9.62, 27.95], [0.2, 1.61, 27.92], [-6.35, 6.56, 28.17], [2.5, 5.14, 28.25], [-4.2, 11.92, 26.87], [-6.58, 8.84, 26.7], [-3.02, 8.8, 26.71], [-5.49, 5.78, 26.71], [-2.13, 10.51, 26.87], [0.3, 4.17, 26.86], [2.59, 4.83, 25.61], [-6.69, 6.68, 25.59]], "largest_force_eV_per_A": 0.075}, "notes_on_the_results": {"warnings": ["LaAlO₃'s bare levels, and so the dipole, are those of its partly filled plane, and may be far from a real surface's. So may the line-up, where the crystals hardly bond.", "The joined cell has rearranged, moving an atom of H in CsH by 2.0 Å, and another search could end elsewhere."]}, "run_times": ["structure search with the learned potential PET-MAD and D3 (194 atoms): 526 s on 16 vCPUs (Intel Xeon).", "r²SCAN+rVV10 potentials and edges of a bulk crystal in our DFT code, 2 runs (2 to 10 atoms): 3 to 9 s each on 16 vCPUs (AMD EPYC, Intel Xeon).", "HSE06 band edges of a bulk crystal in our DFT code, 2 runs (2 to 10 atoms): 4 to 6 s each on 16 vCPUs (AMD EPYC).", "r²SCAN+rVV10 relaxation of a slab in our DFT code, 7 runs (54 to 194 atoms): 18 to 555 s each on 16 vCPUs (AMD EPYC, Intel Xeon).", "r²SCAN+rVV10 single point of a slab in our DFT code, 7 runs (54 to 194 atoms): 22 to 352 s each on 16 vCPUs (AMD EPYC, Intel Xeon)."]}